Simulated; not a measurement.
{"material": "amorphous Si₄₁Al₃₁Y₂₈ oxide", "family": "silicate, aluminate and oxynitride glasses", "design": {"Al": 31, "Mg": 0, "Sr": 0, "La": 0, "Y": 28, "Sc": 0, "Ta": 0, "Ti": 0, "nitrogen": 0}, "nominal_atomic_percent": {"Si": 15.16, "Al": 11.46, "Y": 10.35, "O": 63.03}, "method": "One small cell of this glass, which a learned potential quenched from the melt. r²SCAN in the DFT code relaxed the atoms without spin, in a cell whose volume the potential had set, and HSE06 was run on the result. A gap lies between a cell's highest filled and lowest empty levels at Γ, so tail and defect states count. The formation energy is from the elements' crystals and O₂ and N₂ molecules, with no correction. The quench is many orders of magnitude faster than any real melt's, and the glass has no hydrogen or pores, so a deposited film may be denser or lighter. This composition may crystallise or unmix when it is really melted.", "check_against_measurements": "None of these values has been checked against measurements.", "atoms_in_the_cell": {"Al": 10, "O": 51, "Si": 12, "Y": 8}, "shows_crystalline_order": false, "formation_energy_ev_per_atom": -3.216, "r2scan_gap_ev": 4.517, "hse06_gap_ev": 5.597, "relaxation": {"converged": true, "steps": 5, "energy_change_ev": -0.109, "largest_force_left_ev_per_angstrom": 0.048}, "structure_from_the_learned_potential": {"cubic_cell_side_angstrom": 10.249, "positions_angstrom": {"Al": [[7.708, 8.916, 9.269], [3.203, 5.311, 3.04], [9.267, 4.781, 5.202], [6.47, 1.158, 5.726], [7.647, 5.605, 9.737], [3.022, 2.25, 2.905], [1.574, 6.416, 0.606], [5.361, 7.161, 8.416], [5.886, 1.214, 8.748], [1.357, 3.606, 1.336]], "O": [[1.256, 2.681, 3.041], [5.181, 4.469, 5.833], [6.199, 5.657, 8.747], [7.801, 0.064, 6.015], [4.481, 6.079, 2.015], [0.475, 8.462, 6.406], [6.724, 0.577, 2.08], [0.356, 6.005, 5.555], [2.836, 0.752, 6.676], [8.385, 5.295, 3.766], [1.177, 10.237, 1.436], [7.285, 0.382, 9.336], [0.263, 2.409, 0.488], [5.799, 6.56, 4.417], [8.497, 4.458, 6.758], [5.007, 8.766, 1.787], [9.061, 1.48, 3.007], [2.908, 8.814, 5.124], [1.676, 0.78, 9.127], [3.217, 5.961, 4.721], [2.645, 2.182, 1.098], [5.149, 10.213, 5.435], [6.158, 2.778, 9.519], [7.335, 3.031, 1.923], [9.21, 2.095, 8.042], [0.672, 4.05, 7.781], [8.392, 7.382, 5.731], [9.537, 9.197, 9.003], [8.721, 4.239, 9.365], [6.725, 2.13, 4.303], [3.017, 2.841, 8.357], [7.35, 5.728, 1.2], [1.68, 5.218, 2.109], [8.584, 6.986, 9.14], [3.196, 0.827, 3.905], [1.789, 4.653, 10.08], [9.877, 3.155, 4.971], [5.852, 1.932, 7.123], [10.229, 7.253, 0.833], [3.943, 3.705, 3.075], [7.194, 8.578, 3.339], [2.597, 7.654, 1.474], [7.499, 8.588, 0.798], [10.216, 7.948, 3.802], [0.528, 0.648, 4.751], [4.293, 0.536, 8.92], [6.51, 8.409, 8.063], [4.368, 7.375, 9.825], [4.645, 7.018, 6.719], [1.221, 7.108, 9.012], [3.062, 5.263, 7.818]], "Si": [[7.455, 1.776, 2.925], [9.917, 7.499, 5.357], [10.021, 7.699, 9.472], [2.077, 4.222, 8.514], [9.316, 3.711, 7.906], [4.729, 5.932, 5.419], [3.524, 0.046, 5.333], [3.001, 1.176, 8.251], [4.21, 7.468, 1.172], [1.413, 1.203, 0.455], [0.051, 1.99, 3.979], [6.574, 9.208, 1.994]], "Y": [[2.2, 7.007, 6.654], [6.342, 4.758, 2.927], [9.756, 0.243, 6.852], [8.195, 2.209, 10.241], [1.636, 9.216, 3.224], [8.622, 7.06, 2.427], [6.566, 8.366, 5.604], [5.186, 3.924, 7.89]]}}, "structure_relaxed_by_dft": {"cubic_cell_side_angstrom": 10.249, "positions_angstrom": {"Al": [[7.707, 8.9, 9.25], [3.192, 5.33, 3.044], [9.248, 4.76, 5.208], [6.464, 1.175, 5.709], [7.644, 5.599, 9.736], [3.015, 2.268, 2.957], [1.58, 6.422, 0.593], [5.377, 7.156, 8.401], [5.919, 1.214, 8.725], [1.389, 3.613, 1.333]], "O": [[1.24, 2.688, 3.06], [5.158, 4.457, 5.82], [6.199, 5.648, 8.74], [7.8, 0.07, 5.988], [4.467, 6.079, 2.001], [0.458, 8.45, 6.41], [6.721, 0.567, 2.056], [0.353, 5.989, 5.574], [2.851, 0.774, 6.707], [8.386, 5.275, 3.758], [1.15, 0.012, 1.473], [7.319, 0.376, 9.292], [0.303, 2.417, 0.497], [5.802, 6.538, 4.41], [8.5, 4.484, 6.777], [5.012, 8.753, 1.8], [9.041, 1.496, 2.989], [2.871, 8.852, 5.161], [1.719, 0.768, 9.176], [3.217, 5.985, 4.72], [2.678, 2.183, 1.139], [5.148, 10.211, 5.445], [6.202, 2.766, 9.504], [7.303, 3.025, 1.901], [9.197, 2.103, 8.018], [0.676, 4.045, 7.794], [8.384, 7.36, 5.703], [9.544, 9.178, 8.98], [8.73, 4.234, 9.376], [6.701, 2.135, 4.275], [3.036, 2.844, 8.4], [7.349, 5.747, 1.205], [1.658, 5.231, 2.117], [8.564, 6.991, 9.126], [3.191, 0.843, 3.94], [1.826, 4.661, 10.085], [9.825, 3.109, 5.002], [5.862, 1.941, 7.112], [10.223, 7.225, 0.807], [3.927, 3.727, 3.105], [7.222, 8.572, 3.319], [2.592, 7.667, 1.444], [7.481, 8.586, 0.774], [10.242, 7.915, 3.823], [0.503, 0.63, 4.718], [4.328, 0.547, 8.928], [6.513, 8.409, 8.026], [4.399, 7.387, 9.822], [4.632, 7.021, 6.714], [1.216, 7.097, 8.977], [3.063, 5.261, 7.809]], "Si": [[7.436, 1.775, 2.902], [9.912, 7.477, 5.376], [10.011, 7.674, 9.447], [2.086, 4.217, 8.516], [9.318, 3.717, 7.909], [4.727, 5.927, 5.42], [3.532, 0.06, 5.364], [3.028, 1.18, 8.286], [4.202, 7.48, 1.164], [1.443, 1.21, 0.493], [0.023, 1.991, 3.971], [6.579, 9.195, 1.983]], "Y": [[2.184, 7.002, 6.667], [6.354, 4.755, 2.904], [9.735, 0.258, 6.838], [8.189, 2.196, 10.227], [1.591, 9.27, 3.297], [8.638, 7.067, 2.44], [6.573, 8.352, 5.587], [5.187, 3.923, 7.88]]}}, "run_times": ["a learned potential's quench at 7 K/ps in LAMMPS, 4 melts to a run, 4 runs (403 atoms): 3,562 to 3,605 s each on 4 vCPUs (AMD EPYC).", "a learned potential's quench of 6 small cells in LAMMPS (81 atoms): 175 s on 4 vCPUs (Intel Xeon).", "r²SCAN relaxation, 6 runs (79 to 81 atoms): 21 to 108 s each on 16 vCPUs (AMD EPYC, Intel Xeon).", "r²SCAN single point, 6 runs (79 to 81 atoms): 5 to 12 s each on 16 vCPUs (AMD EPYC).", "HSE06 single point, 6 runs (79 to 81 atoms): 11 to 25 s each on 16 vCPUs (AMD EPYC)."]}